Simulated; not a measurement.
{"formula": "Ti2NiSb", "space_group": "P2_1/m", "property": "Bader charges", "method": {"name": "r²SCAN, with Bader's analysis of the density", "program": "our DFT code", "known_error": "In our tests on over 100 crystals, our DFT code's and VASP's mean charges of an element differed by 0.01 e in the median, and by about 0.3 e at most, in perchlorates, where our DFT code's match a calculation with all the electrons."}, "notes": ["Sites are numbered by element in the order of the structure's list, and are given only where an element's atoms differ by 0.05 e or more.", "A Bader charge is not an oxidation state: in a salt it's usually smaller, and in an alloy it also counts how the atoms share the space.", "Our own script averages the atoms' charges, and gives any maximum of the density on a bond between two like atoms of a non-metal or metalloid to those atoms.", "Electrons between the atoms, as in an electride, count as an atom's unless the density has a maximum there.", "The values leave out spin–orbit coupling."], "structure": {"cell": {"a": 5.326, "b": 3.7, "c": 7.272, "beta": 108.47}, "sites": [["Ti", "2e", 0.1689, 0.25, 0.4105], ["Ti", "2e", 0.7618, 0.25, 0.941], ["Ni", "2e", 0.1209, 0.25, 0.8047], ["Sb", "2e", 0.6114, 0.25, 0.2896]], "relaxed_in": "r²SCAN", "starting_structure": "a guess, made by putting other elements into a structure that a learned potential had relaxed, and scaling its cell"}, "values": {"mean_charges_e": {"Ti": 1.31, "Ni": -1.39, "Sb": -1.23}, "charges_of_unlike_sites_e": {"Ti1": 1.28, "Ti2": 1.34}, "mean_basin_volumes_Å3": {"Ti": 11.3, "Ni": 18.4, "Sb": 26.9}}, "ground_state": {"method": "r²SCAN", "program": "our DFT code", "energy_above_hull_meV_per_atom": 117, "magnetic_order": "none"}, "run_times": {"this_property": ["Our DFT code, r²SCAN single point with Bader charges (8 atoms, 630 k-points): 20 s on 16 vCPUs (AMD EPYC)."]}}